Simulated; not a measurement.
{"capacitor": "A film of polar (Pca2₁) Hf₀.₅Zr₀.₅O₂ (111), 6 cation planes thick, at the polar bulk's lattice, between Ru(0001) electrodes, polarised upwards, with one O vacancy just above cation plane 1 (by its place in the cubic fluorite), on a site that is fourfold in the bulk", "model": "It's a periodic stack at 0 K, which starts as one domain with abrupt, coherent interfaces, though the search may move their outermost anions. One slab of the electrode joins the film's top to the next image's bottom, which shorts the capacitor. The cell's area is 45.3 Å², each plane has 4 of the film's cations, and the electrodes are strained onto it. The alloy is one ordered arrangement, with the same composition in every layer, so its gap can differ from a random alloy's. Unless a change is named, the film starts stoichiometric, with each face ending in a whole plane of O, one for each outermost cation. Its polar axis is at about 55° to its normal. Polarisation is counted from the cubic fluorite's, with every O kept between its two planes of cations.", "method": "Plane-wave PAW DFT in VASP 6.6.1 at 520 eV, with 4 irreducible k-points, Gaussian smearing of 0.15 eV and no spin. For each face the learned potential PET-MAD proposed structures, from a basin-hopping search of the registry and the outermost atoms' places, at one orientation of the electrode. Where it found several low ones, they were ranked by three DFT steps each, in a film of 4 cation planes whose middle was held as in the bulk. The whole stack's atoms and its third cell vector were then relaxed in r²SCAN+rVV10, with PET-MAD proposing the steps. Every other method is a single point on that structure. In that relaxed stack PET-MAD tried 2 anions to take. After three DFT steps its best starts had 0.00 eV and 0.05 eV (from the unrelaxed site) over the one that was relaxed in r²SCAN+rVV10, as a neutral cell. The defect repeats every 45 Å² (2.2×10¹⁴ cm⁻²), with its nearest image 7.1 Å away. A defect can trade electrons with the electrodes, and a charged one is then a sheet of charge, which can cost more than a dilute one would. The O goes to O₂ at 0 K, with no zero-point energy or correction of the molecule's binding. Where atoms took each other's sites, the defect is given where it ended. The emptied site is carried with the cation planes beside it. The bands' shifts are those of the electrostatic potential at the cations. A barrier is the distance from the Fermi level to the film's band edge, extrapolated to its outermost cations along the straight line of the electrostatic potential at its middle's atoms, whose slope is the field. In a polar (001) fluorite that line is fitted with a tail from each face, which falls to 31% a plane, so its field is the one that the middle would have without the faces' distortions. r²SCAN+rVV10's edges are those of a crystal that repeats the film's middle, on a Γ-centred mesh and without spin–orbit coupling. A layer's offset is null where it lacks a fifth or more of the bulk's anions.", "known_errors": "These energies have no measured values to be checked against. Faces of nearly the same energy can have very different barriers, and the search can miss a lower one. Between HfO₂, Hf₀.₅Zr₀.₅O₂ and ZrO₂ on one electrode, beyond the usual shift between those films, 30% of the barriers differed by over 0.25 eV (14% of their mean), and the worst by 2.5 eV, which can reverse the change on switching. So such a difference may come from the face that was found, and not from the film or electrode.", "numerical_checks": "The relaxation took 4 DFT points, and left a largest force of 0.028 eV/Å. A single point with spin ended with no moment over 0.05 µB.", "doubts": ["Some of these results are doubtful; see the notes after them."], "the_film's_bulk": {"lattice": "stress-free", "atoms_in_its_cell": 12, "that_cell's_r²SCAN+rVV10_edges_A": [5.245, 5.035, 5.057], "angles_deg": [90.0, 90.0, 90.0], "gaps_eV": {"r²SCAN+rVV10": 4.59, "PBEsol": 4.03, "LDA": 3.97, "RPBE": 4.14, "TASK": 5.33, "HSE06": 5.75}, "the_polar_phase's_r²SCAN+rVV10_polarisation_across_the_film_uC_per_cm2": 31.9, "its_PBEsol_optical_permittivity": 5.31}, "the_electrodes": {"crystal": "hcp Ru", "face": "Ru(0001)", "r²SCAN+rVV10_bulk_a_b_c_A": [2.699, 2.699, 4.255], "principal_strains_to_fit_the_film_percent": [2.6, -0.1], "atomic_planes": 6, "atoms_in_its_first_plane": {"Ru": 7}}, "energy_to_make_it_eV": {"r²SCAN+rVV10": 5.0, "PBEsol": 4.55, "LDA": 5.0, "RPBE": 4.04, "the_methods_agree_in_sign": "yes", "PBEsol_on_a_finer_k-mesh": 4.53}, "without_the_defect": {"outcome": "It stays polar, with 109% of the bulk's polarisation across its middle.", "r²SCAN+rVV10_barriers_at_the_bottom_and_top_eV": {"for_electrons": [1.82, 2.02], "for_holes": [2.77, 2.56]}, "r²SCAN+rVV10_upward_field_MV_per_cm": 1.4}, "r²SCAN+rVV10_surroundings": {"the_emptied_site": {"height_above_the_bottom_cation_plane_A": 1.04, "its_nearest_atoms_before_A": "Zr 2.10; Zr 2.12; Hf 2.21; Hf 2.29; O 2.48; O 2.56; O 2.57; O 2.59", "and_after_A": "O 1.98; O 1.98; Zr 2.26; Hf 2.32; O 2.34; Hf 2.38; O 2.49; Zr 2.58"}, "electrons_that_the_electrode's_own_atoms_gain_at_the_bottom_and_top_by_Bader": [0.81, 0.04], "cation_planes_from_the_bottom": {"height_A": [0.0, 3.1, 6.05, 9.0, 11.95, 14.87], "cations'_offset_above_their_layer's_anions_A": [-0.14, 0.19, 0.18, 0.19, 0.19, 0.24], "that_offset_in_the_bulk_A": [0.17, 0.17, 0.17, 0.17, 0.17, 0.17], "states_at_the_Fermi_level_per_eV_and_cation": [0.11, 0.006, 0.00035, 0.00038, 0.0069, 0.13], "cations'_mean_Bader_charge_e": [2.49, 2.66, 2.67, 2.67, 2.67, 2.51], "that_offset_without_the_defect_A": [0.16, 0.19, 0.18, 0.18, 0.18, 0.23], "the_defect's_shift_of_the_bands_against_the_Fermi_level_eV": [0.22, -0.23, -0.17, -0.09, -0.05, -0.01]}}, "r²SCAN+rVV10_structure": {"formula": "O47Hf12Zr12Ru42", "cell_A": [[-3.486, 6.227, 0.0], [-7.27, 0.0, 0.0], [1.768, 1.56, 30.797]], "only_these_atoms_are_printed": "those within 4.5 Å of the defect", "the_emptied_site_x_y_z_A": [-8.94, 5.45, 1.04], "atoms_x_y_z_A": "Ru -6.40 0.25 -2.78; Ru -7.91 4.65 -2.67; Ru -3.29 3.77 -2.63; O -1.38 1.44 -0.62; O -8.00 4.79 -0.57; O -3.23 4.21 -0.45; O -5.42 5.18 -0.38; Zr -3.49 0.29 -0.25; Hf -3.51 6.22 -0.14; O -5.51 0.94 0.06; Zr -5.10 3.11 0.11; Hf -8.84 3.20 0.27; O -3.37 2.10 0.79; O -6.94 2.92 1.07; O -0.45 0.30 1.83; O -4.66 3.73 2.18; O -3.31 0.04 2.28; O -9.10 3.50 2.33; Hf -3.47 2.12 2.91; O -5.40 1.21 3.00; Zr -7.17 2.18 3.01; Hf -5.11 5.41 3.21; Zr -8.57 5.39 3.27; O -6.89 4.16 3.70; O -3.17 5.17 4.07; O -8.03 5.89 5.16"}, "notes_on_the_results": {"doubts": ["The polar offset reversed at cation plane 1, so the energy includes that change in the film itself."]}, "run_times": ["r²SCAN+rVV10 relaxation of the film's bulk crystal in VASP (12 atoms): 830 s on 32 vCPUs (AMD EPYC).", "r²SCAN+rVV10, PBEsol, LDA, RPBE, TASK band edges of the film's bulk crystal in VASP (12 atoms): 117 s on 32 vCPUs (AMD EPYC).", "HSE06 band edges of the film's bulk crystal in VASP (12 atoms): 3,415 s on 32 vCPUs (AMD EPYC).", "r²SCAN+rVV10 Berry phases and PBEsol optical permittivity of the film's bulk crystal in VASP (12 atoms): 938 s on 32 vCPUs (AMD EPYC).", "r²SCAN+rVV10 relaxation of an electrode's bulk crystal in VASP (2 atoms): 217 s on 16 vCPUs (AMD EPYC).", "r²SCAN+rVV10 relaxation and single points of a molecule in VASP (2 atoms): 313 s on 16 vCPUs (AMD EPYC).", "search for an interface's structure with the learned potential PET-MAD, 2 runs (78 atoms): 348 to 415 s each on 32 vCPUs (AMD EPYC).", "first relaxation of a capacitor with the learned potential PET-MAD, 5 runs (90 to 114 atoms): 17 to 27 s each on 8 vCPUs (AMD EPYC, Intel Xeon).", "r²SCAN+rVV10 relaxation of a capacitor in VASP, with steps from PET-MAD, 7 runs (90 to 114 atoms): 1,007 to 2,942 s each on 32 vCPUs (AMD EPYC, Intel Xeon).", "search for a defect's site with the learned potential PET-MAD (114 atoms): 113 s on 32 vCPUs (Intel Xeon).", "r²SCAN+rVV10 single point of a capacitor in VASP, with Bader charges by critic2, 2 runs (113 to 114 atoms): 701 to 954 s each on 32 vCPUs (Intel Xeon).", "PBEsol, LDA, RPBE single points of a capacitor in VASP, 2 runs (113 to 114 atoms): 815 to 1,125 s each on 32 vCPUs (AMD EPYC).", "PBEsol single point of a capacitor in VASP, 2 runs (113 to 114 atoms): 917 to 1,480 s each on 32 vCPUs (AMD EPYC).", "r²SCAN+rVV10 single point of a capacitor with spin in VASP, 2 runs (113 to 114 atoms): 1,820 to 2,315 s each on 32 vCPUs (AMD EPYC, Intel Xeon).", "TASK single point of a capacitor in VASP (114 atoms): 727 s on 32 vCPUs (Intel Xeon).", "r²SCAN+rVV10 band edges and Berry phase of a crystal that repeats the film's middle in VASP (12 atoms): 73 s on 32 vCPUs (AMD EPYC)."]}